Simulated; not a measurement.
{"formula": "TlCmW2O8", "space_group": "C2/c", "property": "magnetic ground state among collinear orders", "method": {"name": "r²SCAN", "program": "dft", "known_error": "On compounds of Ce, Yb and the actinides in our tests, it told rightly whether a magnet has a net moment or is an antiferromagnet in 29 of 41, and gave moments to 30 of 43 that have no magnetic order."}, "notes": ["The moments are spins alone, and a site's is that within a sphere whose radius is about 0.4 of its atom's shortest bond.", "The values with spin–orbit coupling rest on a further run, with no atom moved and the spins started along c. All the others leave it out.", "Rough estimates, from structures that learned potentials relaxed, put some other structures of this formula higher, and DFT didn't calculate them.", "Nearly all the compounds of Cm from which the hull is built are copies of like elements' compounds, so a missing competing phase is likelier than usual.", "In a wide-gap oxide of Ti, V, Nb, Ta, Mo or W, the gap in r²SCAN is typically 0 to 15% below the measured edge of absorption, by our tests.", "With spin–orbit coupling a gap in r²SCAN is usually too narrow, so it needn't be nearer the real one than the gap without."], "caution": "Some of these results are doubtful; see the notes after them.", "structure": {"cell": {"a": 10.827, "b": 10.652, "c": 7.61, "beta": 130.64}, "sites": [["Tl", "4e", 0, 0.2063, 0.25], ["Cm", "4e", 0, 0.7737, 0.25], ["W", "8f", 0.1937, 0.4993, 0.7329], ["O", "8f", 0.0248, 0.3944, 0.9747], ["O", "8f", 0.1315, 0.0779, 0.6903], ["O", "8f", 0.188, 0.4295, 0.4401], ["O", "8f", 0.2312, 0.1559, 0.1339]], "relaxed_in": "r²SCAN", "starting_structure": "a guess, made by putting other elements into another crystal's structure, with its cell estimated from like compounds, by learned potentials and a fit to DFT's volumes"}, "values": {"magnetic_order": "antiferromagnetic", "kind_of_order_is_decided_in_this_method": true, "net_moment_μB_per_formula_unit": 0.0, "site_moments_μB": {"Cm": [6.43, -6.43]}, "with_spin_orbit": {"sizes_of_spin_moments_μB": {"Cm": 6.25}}, "without_it_on_the_same_k_points": {"sizes_of_spin_moments_μB": {"Cm": 6.43}}, "list_of_orders": [{"order": "spins opposed in all of the Cm–Cm pairs at 4.15 Å and none at 6.14 Å", "energy_meV_per_magnetic_atom": -2.0}, {"order": "spins opposed in all of the Cm–Cm pairs at 4.15 Å and half at 6.14 Å", "energy_meV_per_magnetic_atom": -1.9}, {"order": "the ground state's order (spins opposed in all of the Cm–Cm pairs at 4.15 Å and all at 6.14 Å)", "energy_meV_per_magnetic_atom": -1.9}, {"order": "spins opposed in half of the Cm–Cm pairs at 4.15 Å and half at 6.14 Å", "energy_meV_per_magnetic_atom": -1.1}, {"order": "parallel spins", "energy_meV_per_magnetic_atom": 0}]}, "ground_state": {"method": "r²SCAN", "program": "dft", "energy_above_hull_meV_per_atom": 0}, "notes_on_the_results": {"notes": ["By their coarse meshes of k-points, the list's energies can be several meV off.", "Spins are opposed in all of the Cm–Cm pairs at 4.15 Å. The spins form alternating (110) layers, 2.9 to 3.6 Å apart.", "This is the lowest state found from nine collinear starts. The list's distances and energies, per Cm, are from rougher runs with fewer k-points, on the structure relaxed from parallel spins. With the full k-points, and relaxed only where that promised a gain, this state lies 1.9 meV per Cm below parallel spins. Relaxing this order promised next to no gain, so its structure is the one to which the parallel start relaxed. The order that is lowest in the list has no final run to set against this one, so the pattern of the opposed spins is in doubt. The list leaves out further states, from −1.1 up."]}}